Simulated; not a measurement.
{"formula": "CaPd3Ga5", "space_group": "Cmcm", "property": "Bader charges", "method": {"name": "r²SCAN, with Bader's analysis of the density", "program": "our DFT code", "known_error": "In our tests on over 100 crystals, our DFT code's and VASP's mean charges of an element differed by 0.01 e in the median, and by about 0.3 e at most, in perchlorates, where our DFT code's match a calculation with all the electrons."}, "notes": ["Sites are numbered by element in the order of the structure's list, and are given only where an element's atoms differ by 0.05 e or more.", "A Bader charge is not an oxidation state: in a salt it's usually smaller, and in an alloy it also counts how the atoms share the space.", "Our own script averages the atoms' charges, and gives any maximum of the density on a bond between two like atoms of a non-metal or metalloid to those atoms.", "Electrons between the atoms, as in an electride, count as an atom's unless the density has a maximum there."], "values": {"mean_charges_e": {"Ca": 1.48, "Pd": -0.97, "Ga": 0.29}, "charges_of_unlike_sites_e": {"Ga1": 0.41, "Ga2": 0.26, "Ga3": 0.25}, "mean_basin_volumes_Å3": {"Ca": 15.6, "Pd": 23.0, "Ga": 16.0}}, "structure": {"cell": {"a": 4.014, "b": 12.858, "c": 12.742}, "sites": [["Ca", "4c", 0, 0.1483, 0.25], ["Pd", "4c", 0, 0.8484, 0.25], ["Pd", "8f", 0, 0.3958, 0.5516], ["Ga", "4a", 0, 0, 0], ["Ga", "8f", 0, 0.2037, 0.5578], ["Ga", "8f", 0, 0.4302, 0.1511]], "relaxed_in": "r²SCAN", "starting_structure": "a guess, made by putting other elements into a known structure and scaling its cell"}, "ground_state": {"method": "r²SCAN", "program": "our DFT code", "energy_above_hull_meV_per_atom": 108, "magnetic_order": "none"}, "run_times": {"this_property": ["Our DFT code, r²SCAN single point with Bader charges (18 atoms, 288 k-points): 43 s on 16 vCPUs (Intel Xeon)."]}}